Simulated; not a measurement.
{"material": "C2/m SrBi₂O₄(100) on Fm-3m MgO(100)", "family": "junctions of semiconductors and insulators", "design": {"substrate": "MgO", "film": "SrBi2O4", "fit": 1}, "method": "One abrupt interface between two stoichiometric slabs in vacuum, at 0 K, with the film strained to the substrate. Indices are on the axes of each space group's standard setting. Each crystal was relaxed beforehand in r²SCAN+rVV10 in VASP. The learned potential PET-MAD ranked its faces and endings, and with D3 chose the arrangement, and but for magnetic metals and some other magnets set the film's thinning and inner displacements and each slab's far face, which DFT holds as they are. r²SCAN+rVV10 in our DFT code (PAW, 480 eV, dipole correction) relaxed up to 6 Å on each side of the interface, and the same atoms of each slab alone, for up to three pairs of endings. The values are those of the pair with the highest work of separation less the cost of its two cuts, which is the potential's less what the bare slabs gain in DFT. Band edges are those of the unstrained bulk crystals in HSE06, plus any spin–orbit shift from r²SCAN in VASP, lined up by the atoms' potentials in each slab's middle, and followed to the interface along any field there.", "check_against_measurements": {"summary": "The valence offsets were compared with published measurements on 103 pairs, whatever face was measured, and the conduction offsets on 40, many of them derived from measured gaps. They were 0.91 and 0.93 eV off (root mean square). Half of the valence offsets were within 0.38 eV, but 19 missed by over 1 eV, and the worst by 3.9 eV. Sorted afterwards, those with a face that is said to be made neutral by a partly filled plane, or with a warning of a field, did no better than predicting no change, and those with a gap of over 6 eV were about 1.2 eV off. The work and the dipole are unchecked. About a fifth of the library was added after this comparison: most of its magnets, ordered alloys and semimetals, every crystal of over 24 atoms, and those with Pr, Nd or a noble gas.", "properties": {"valence offset": {"bar": "missed, with a mean error in a change of 0.92 eV, against a bar of 0.35 and 1.76 for predicting no change", "least_change_taken_as_resolved": "0.95 eV"}, "conduction offset": {"bar": "missed, with a mean error in a change of 0.70 eV, against a bar of 0.35 and 1.42 for predicting no change", "least_change_taken_as_resolved": "0.95 eV"}}}, "known_limit": "Our DFT code often warns that a k-mesh, which is shifted off Γ, lacks the crystal's symmetry. For 107 bulk crystals with that warning, the HSE06 gaps were within 0.1 eV of VASP's. Its effect on the slabs is untested.", "warnings": ["Nothing tests how far the two crystals would react in time, or whether this interface could be grown. Other faces, endings or oxygen contents can give very different values."], "substrate": {"formula": "MgO", "space_group": "Fm-3m", "lattice_lengths_A": [4.185, 4.185, 4.185], "face": "(100)", "cells_in_the_ending": 1, "outer_planes_before_relaxing": "MgO, MgO at 2.1 Å", "on_the_relaxed_bare_face": "each element's outermost atom lies at a depth of 0.0 Å for O and 0.0 Å for Mg", "hse06_gap_eV": 6.69, "r2scan_rvv10_gap_without_spin_orbit_coupling_eV": 5.78, "spin_orbit_coupling_included": false, "bare_ionisation_energy_eV": 6.3, "bare_electron_affinity_eV": -0.39}, "film": {"formula": "SrBi2O4", "space_group": "C2/m", "lattice_lengths_A": [19.207, 4.337, 6.036], "face": "(100)", "cells_in_the_ending": 1, "outer_planes_before_relaxing": "BiO₂, Bi at 0.4 Å, O at 1.9 Å, O at 2.5 Å", "on_the_relaxed_bare_face": "each element's outermost atom lies at a depth of 0.0 Å for Bi, 0.3 Å for O and 3.1 Å for Sr", "note": "The lattice lengths are the unstrained crystal's, and the bare levels the strained film's.", "hse06_gap_eV": 3.53, "r2scan_rvv10_gap_without_spin_orbit_coupling_eV": 2.99, "spin_orbit_coupling_included": true, "bare_ionisation_energy_eV": 5.4, "bare_electron_affinity_eV": 1.86}, "fit": "2 cells of SrBi₂O₄(100) on 6 of MgO(100), with [001] along [011], in 52.5 Å² and 164 atoms; the film is strained by +2.3% and −1.9% in the plane and +0.1% along its normal", "values": {"valence_offset_eV": 0.63, "conduction_offset_eV": -2.53, "work_of_separation_J_per_m2": 0.34, "shortest_distance_across_A": 2.75, "interface_dipole_eV": -0.27, "alignment": "straddling (type I), with the lower conduction edge in SrBi₂O₄ and the higher valence edge in SrBi₂O₄"}, "standard_errors": {}, "definitions": {"valence_offset_eV": "The film's valence edge less the substrate's.", "conduction_offset_eV": "The film's conduction edge less the substrate's.", "work_of_separation_J_per_m2": "The energy to part the interface into two relaxed slabs, with the film still strained.", "shortest_distance_across_A": "The shortest distance between an atom of the substrate and one of the film.", "interface_dipole_eV": "How far joining raises the film's levels against the substrate's, from where a common vacuum level puts them."}, "search": ["the learned potential PET-MAD, with D3's dispersion, relaxed 32 placings, and has a work of separation of 0.49 J/m² for this one", "MgO ends, before relaxing and in one cell of its face, in MgO, MgO at 2.1 Å", "SrBi₂O₄ ends, before relaxing and in one cell of its face, in BiO₂, Bi at 0.4 Å, O at 1.9 Å, O at 2.5 Å"], "other_endings": [], "bonding": "shortest distance across 2.75 Å (O–Mg, the film's atom first); contacts within 1.17 times their covalent radii and 0.7 Å of both atoms' shortest: Bi–Mg 1.9 per nm² at 3.11 Å", "structure": {"cell_A": [[5.918, 0.0, 0.0], [0.0, 8.877, 0.0], [0.0, 0.0, 50.4]], "symbols": "Mg O Mg O Mg O Mg O Mg O Mg O Mg O Mg O Mg O Mg O Mg O Mg O Mg O Mg O Mg O Mg O Mg O Mg O Mg O Mg O Mg O Mg O Mg O Mg O Mg O Mg O Mg O Mg O Mg O Mg O Mg O Mg O Mg O Mg O Mg O Mg O Mg O Mg O Mg O Mg O Mg O Mg O Mg O Mg O Mg O Mg O Mg O Mg O Mg O Mg O Mg O Mg O Mg O Mg O Bi O O Bi O O Sr Sr O O Bi O O Bi Bi O O Bi O O Sr Sr O O Bi O O Bi Bi O O Bi O O Sr Sr O O Bi O O Bi Bi O O Bi O O Sr Sr O O Bi O O Bi", "substrate_atoms": 108, "positions_from_the_learned_potential_A": [[5.92, 8.88, 7.24], [1.48, 1.48, 7.23], [1.48, 1.48, 9.33], [5.92, 8.88, 9.35], [2.96, 2.96, 11.42], [1.48, 1.48, 11.44], [1.48, 1.48, 13.52], [0.0, 2.96, 13.52], [0.0, 0.0, 15.62], [1.48, 1.48, 15.62], [1.48, 1.48, 17.71], [2.96, 0.0, 17.71], [0.0, 0.0, 19.81], [1.48, 1.48, 19.79], [1.46, 1.5, 21.92], [0.0, 8.88, 21.88], [0.0, 8.87, 23.96], [1.49, 1.47, 24.0], [5.92, 2.96, 7.24], [1.48, 4.44, 7.23], [1.48, 4.44, 9.33], [5.92, 2.96, 9.35], [2.96, 5.92, 11.42], [1.48, 4.44, 11.44], [1.48, 4.44, 13.52], [0.0, 5.92, 13.52], [0.0, 2.96, 15.62], [1.48, 4.44, 15.62], [1.48, 4.44, 17.71], [2.96, 2.96, 17.71], [0.0, 2.96, 19.81], [1.48, 4.44, 19.79], [1.46, 4.42, 21.92], [0.0, 2.96, 21.85], [0.01, 2.96, 24.35], [1.49, 4.45, 24.0], [5.92, 5.92, 7.24], [1.48, 7.4, 7.23], [1.48, 7.4, 9.33], [5.92, 5.92, 9.35], [2.96, 8.88, 11.42], [1.48, 7.4, 11.44], [1.48, 7.4, 13.52], [0.0, 8.88, 13.52], [0.0, 5.92, 15.62], [1.48, 7.4, 15.62], [1.48, 7.4, 17.71], [2.96, 5.92, 17.71], [0.0, 5.91, 19.81], [1.48, 7.4, 19.79], [1.49, 7.4, 21.89], [5.92, 5.92, 21.88], [0.0, 5.92, 23.96], [1.48, 7.4, 23.98], [2.96, 8.88, 7.24], [4.44, 1.48, 7.23], [4.44, 1.48, 9.33], [2.96, 8.88, 9.35], [5.92, 2.96, 11.42], [4.44, 1.48, 11.44], [4.44, 1.48, 13.52], [2.96, 2.96, 13.52], [2.96, 0.0, 15.62], [4.44, 1.48, 15.62], [4.44, 1.48, 17.71], [5.92, 8.88, 17.71], [2.96, 0.01, 19.82], [4.44, 1.48, 19.79], [4.46, 1.5, 21.92], [2.96, 0.01, 21.88], [2.96, 0.01, 23.97], [4.44, 1.47, 24.02], [2.96, 2.96, 7.24], [4.44, 4.44, 7.23], [4.44, 4.44, 9.33], [2.96, 2.96, 9.35], [5.92, 5.92, 11.42], [4.44, 4.44, 11.44], [4.44, 4.44, 13.52], [2.96, 5.92, 13.52], [2.96, 2.96, 15.62], [4.44, 4.44, 15.62], [4.44, 4.44, 17.71], [5.92, 2.96, 17.71], [2.96, 2.96, 19.82], [4.44, 4.44, 19.79], [4.46, 4.42, 21.92], [2.96, 2.96, 21.88], [2.98, 2.96, 23.95], [4.44, 4.45, 24.01], [2.96, 5.92, 7.24], [4.44, 7.4, 7.23], [4.44, 7.4, 9.33], [2.96, 5.92, 9.35], [5.92, 8.88, 11.42], [4.44, 7.4, 11.44], [4.44, 7.4, 13.52], [2.96, 8.88, 13.52], [2.96, 5.92, 15.62], [4.44, 7.4, 15.62], [4.44, 7.4, 17.71], [5.92, 5.92, 17.71], [2.96, 5.91, 19.82], [4.44, 7.4, 19.79], [4.43, 7.4, 21.9], [2.96, 5.91, 21.88], [2.96, 5.91, 23.97], [4.44, 7.4, 23.99], [3.85, 7.38, 43.17], [4.44, 5.16, 42.89], [0.03, 7.38, 42.81], [0.67, 5.16, 42.75], [3.14, 7.38, 41.28], [0.62, 0.72, 40.74], [4.13, 5.16, 40.11], [1.33, 7.38, 39.6], [4.85, 7.37, 38.97], [2.3, 5.17, 38.44], [4.79, 7.36, 36.95], [5.43, 5.16, 36.83], [1.02, 7.39, 36.79], [1.62, 0.73, 36.52], [4.48, 5.16, 33.62], [5.08, 7.39, 33.35], [0.68, 5.18, 33.32], [1.31, 7.4, 33.19], [3.8, 0.72, 31.7], [1.22, 7.39, 31.17], [4.76, 7.39, 30.59], [1.95, 5.15, 30.06], [5.5, 5.04, 29.3], [2.97, 7.39, 28.96], [5.52, 0.7, 27.31], [0.23, 7.39, 27.32], [1.75, 5.15, 27.27], [2.35, 7.38, 27.06], [3.85, 2.94, 43.17], [4.44, 0.72, 42.89], [0.03, 2.94, 42.81], [0.67, 0.72, 42.75], [3.14, 2.94, 41.28], [0.62, 5.16, 40.74], [4.13, 0.72, 40.11], [1.33, 2.94, 39.6], [4.85, 2.93, 38.97], [2.3, 0.73, 38.44], [4.79, 2.92, 36.95], [5.43, 0.72, 36.83], [1.02, 2.95, 36.79], [1.62, 5.17, 36.52], [4.48, 0.72, 33.62], [5.08, 2.95, 33.35], [0.68, 0.74, 33.32], [1.31, 2.97, 33.19], [3.8, 5.16, 31.7], [1.22, 2.95, 31.18], [4.73, 2.95, 30.58], [1.95, 0.74, 30.06], [5.49, 0.85, 29.31], [2.84, 2.95, 28.89], [5.52, 5.18, 27.3], [0.19, 2.96, 26.58], [1.75, 0.75, 27.26], [2.36, 2.95, 26.93]], "relaxed_positions_A": [[5.92, 8.88, 7.24], [1.48, 1.48, 7.23], [1.48, 1.48, 9.33], [5.92, 8.88, 9.35], [2.96, 2.96, 11.42], [1.48, 1.48, 11.44], [1.48, 1.48, 13.52], [0.0, 2.96, 13.52], [0.0, 0.0, 15.62], [1.48, 1.48, 15.62], [1.48, 1.48, 17.71], [2.96, 0.0, 17.71], [-0.0, 0.0, 19.81], [1.48, 1.48, 19.81], [1.47, 1.49, 21.92], [-0.0, 8.87, 21.9], [-0.01, 8.87, 23.97], [1.48, 1.47, 24.04], [5.92, 2.96, 7.24], [1.48, 4.44, 7.23], [1.48, 4.44, 9.33], [5.92, 2.96, 9.35], [2.96, 5.92, 11.42], [1.48, 4.44, 11.44], [1.48, 4.44, 13.52], [0.0, 5.92, 13.52], [0.0, 2.96, 15.62], [1.48, 4.44, 15.62], [1.48, 4.44, 17.71], [2.96, 2.96, 17.71], [-0.0, 2.96, 19.81], [1.48, 4.44, 19.81], [1.47, 4.43, 21.92], [-0.0, 2.96, 21.92], [-0.0, 2.96, 24.15], [1.48, 4.44, 24.04], [5.92, 5.92, 7.24], [1.48, 7.4, 7.23], [1.48, 7.4, 9.33], [5.92, 5.92, 9.35], [2.96, 8.88, 11.42], [1.48, 7.4, 11.44], [1.48, 7.4, 13.52], [0.0, 8.88, 13.52], [0.0, 5.92, 15.62], [1.48, 7.4, 15.62], [1.48, 7.4, 17.71], [2.96, 5.92, 17.71], [-0.0, 5.92, 19.81], [1.48, 7.4, 19.81], [1.48, 7.4, 21.9], [5.92, 5.92, 21.91], [-0.01, 5.92, 23.97], [1.47, 7.4, 24.03], [2.96, 8.88, 7.24], [4.44, 1.48, 7.23], [4.44, 1.48, 9.33], [2.96, 8.88, 9.35], [5.92, 2.96, 11.42], [4.44, 1.48, 11.44], [4.44, 1.48, 13.52], [2.96, 2.96, 13.52], [2.96, 0.0, 15.62], [4.44, 1.48, 15.62], [4.44, 1.48, 17.71], [5.92, 8.88, 17.71], [2.96, 0.0, 19.81], [4.44, 1.48, 19.81], [4.45, 1.49, 21.92], [2.96, 0.0, 21.91], [2.96, 0.01, 23.98], [4.43, 1.47, 24.04], [2.96, 2.96, 7.24], [4.44, 4.44, 7.23], [4.44, 4.44, 9.33], [2.96, 2.96, 9.35], [5.92, 5.92, 11.42], [4.44, 4.44, 11.44], [4.44, 4.44, 13.52], [2.96, 5.92, 13.52], [2.96, 2.96, 15.62], [4.44, 4.44, 15.62], [4.44, 4.44, 17.71], [5.92, 2.96, 17.71], [2.96, 2.96, 19.81], [4.44, 4.44, 19.81], [4.45, 4.43, 21.92], [2.96, 2.96, 21.91], [2.97, 2.96, 23.96], [4.43, 4.45, 24.04], [2.96, 5.92, 7.24], [4.44, 7.4, 7.23], [4.44, 7.4, 9.33], [2.96, 5.92, 9.35], [5.92, 8.88, 11.42], [4.44, 7.4, 11.44], [4.44, 7.4, 13.52], [2.96, 8.88, 13.52], [2.96, 5.92, 15.62], [4.44, 7.4, 15.62], [4.44, 7.4, 17.71], [5.92, 5.92, 17.71], [2.96, 5.91, 19.81], [4.44, 7.4, 19.81], [4.43, 7.4, 21.91], [2.96, 5.91, 21.91], [2.96, 5.91, 23.98], [4.43, 7.4, 24.03], [3.88, 7.38, 43.24], [4.46, 5.16, 42.96], [0.06, 7.38, 42.88], [0.69, 5.16, 42.81], [3.16, 7.38, 41.35], [0.64, 0.72, 40.8], [4.15, 5.16, 40.18], [1.35, 7.38, 39.67], [4.87, 7.37, 39.04], [2.32, 5.17, 38.51], [4.81, 7.36, 37.02], [5.45, 5.16, 36.89], [1.04, 7.39, 36.86], [1.64, 0.73, 36.59], [4.5, 5.16, 33.69], [5.11, 7.39, 33.42], [0.7, 5.18, 33.39], [1.34, 7.4, 33.26], [3.83, 0.72, 31.77], [1.27, 7.39, 31.25], [4.81, 7.39, 30.61], [1.99, 5.16, 30.1], [5.51, 5.07, 29.42], [3.0, 7.39, 29.0], [5.52, 0.72, 27.4], [0.24, 7.39, 27.46], [1.74, 5.16, 27.37], [2.33, 7.39, 27.1], [3.88, 2.94, 43.24], [4.46, 0.72, 42.96], [0.06, 2.94, 42.88], [0.69, 0.72, 42.81], [3.16, 2.94, 41.35], [0.64, 5.16, 40.8], [4.15, 0.72, 40.18], [1.35, 2.94, 39.67], [4.87, 2.93, 39.04], [2.32, 0.73, 38.51], [4.81, 2.92, 37.02], [5.45, 0.72, 36.89], [1.04, 2.95, 36.86], [1.64, 5.17, 36.59], [4.5, 0.72, 33.69], [5.11, 2.95, 33.42], [0.7, 0.74, 33.39], [1.34, 2.97, 33.26], [3.83, 5.16, 31.77], [1.27, 2.95, 31.25], [4.77, 2.95, 30.63], [1.99, 0.74, 30.1], [5.51, 0.82, 29.41], [2.91, 2.95, 28.94], [5.51, 5.18, 27.4], [0.19, 2.95, 26.89], [1.75, 0.74, 27.37], [2.34, 2.95, 27.0]], "largest_force_eV_per_A": 0.068}, "run_times": ["structure search with the learned potential PET-MAD and D3 (164 atoms): 303 s on 16 vCPUs (AMD EPYC).", "r²SCAN+rVV10 potentials and edges of a bulk crystal in our DFT code, 2 runs (2 to 14 atoms): 6 to 9 s each on 16 vCPUs (AMD EPYC, Intel Xeon).", "HSE06 band edges of a bulk crystal in our DFT code, 2 runs (2 to 14 atoms): 4 to 13 s each on 16 vCPUs (AMD EPYC).", "r²SCAN+rVV10 relaxation of a slab in our DFT code, 3 runs (56 to 164 atoms): 32 to 465 s each on 16 vCPUs (AMD EPYC, Intel Xeon).", "r²SCAN+rVV10 single point of a slab in our DFT code, 3 runs (56 to 164 atoms): 28 to 155 s each on 16 vCPUs (AMD EPYC)."]}